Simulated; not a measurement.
{"material": "Pm-3m YPt₃(110) on P6₃/mmc SrIn₂P₂(10-10)", "family": "metals on semiconductors and insulators", "design": {"substrate": "SrIn2P2", "film": "YPt3", "fit": 1}, "method": "One abrupt interface between two stoichiometric slabs in vacuum, at 0 K, with the film strained to the substrate. Indices are on the axes of each space group's standard setting. Each crystal was relaxed beforehand in r²SCAN+rVV10 in VASP. The learned potential PET-MAD ranked its faces and endings, and with D3 chose the arrangement, and but for magnetic metals and some other magnets set the film's thinning and inner displacements and each slab's far face, which DFT holds as they are. r²SCAN+rVV10 in our DFT code (PAW, 480 eV, dipole correction) relaxed up to 6 Å on each side of the interface, and the same atoms of each slab alone, for up to three pairs of endings. The values are those of the pair with the highest work of separation less the cost of its two cuts, which is the potential's less what the bare slabs gain in DFT. Band edges are those of the unstrained bulk crystals in HSE06, plus any spin–orbit shift from r²SCAN in VASP, lined up by the atoms' potentials in each slab's middle, and followed to the interface along any field there.", "check_against_measurements": {"summary": "The barriers were compared with published measurements on 249 pairs, whatever face was measured and with a pair's two barriers related by its measured gap, and were 0.45 eV off for electrons and 0.53 for holes (root mean square), with the largest misses on wide gaps. Their differences between two substrates under one metal beat predicting none, though for electrons only narrowly without the gaps of over 5 eV, but those between two metals on one substrate didn't: they were 0.44 eV off against 0.38, though 70% of those measured at 0.2 eV or more had the right sign. The works were compared with those of 62 pairs, mostly from liquid drops on ceramics or glass and then raised by 28% (the median by which the solid metals' calculated surface energies exceed their liquids' measured surface tensions), and were 0.76 J/m² too high on average, most of all on nitrides, SiC and diamond, and their differences were worse than predicting none (1.04 against 0.54 J/m²). The dipole is unchecked. Where two metals' barriers were calculated to differ by 0.65 eV or more, the measured difference was typically a third of that, so a ranking of metals is the calculation's, and may not hold in real contacts. The 25 electron barriers that were calculated at 0.6 eV or less, with 1.5 eV or more for holes, were 0.5 eV too low on average. About a fifth of the library was added after this comparison: most of its magnets, ordered alloys and semimetals, every crystal of over 24 atoms, and those with Pr, Nd or a noble gas. Eleven electron barriers with those metals, seven of them Cr's, were then 0.77 eV off, or 0.43 without Cr on BN, which was 2.2 eV too low. Three more were stopped unfinished.", "properties": {"electron barrier": {"bar": "missed, with an error in a change of substrate of 0.63 eV, against a bar of 0.40 and 1.31 for predicting no change", "least_change_taken_as_resolved": "0.65 eV"}, "hole barrier": {"bar": "missed, with an error in a change of substrate of 0.80 eV, against a bar of 0.40 and 1.71 for predicting no change", "least_change_taken_as_resolved": "0.8 eV"}}, "failed": {"a barrier's change between two metals on one substrate": "an error of 0.44 eV, against a bar of 0.40 and 0.38 for predicting no change", "work of separation": "an error in a change of 1.04 J/m², against a bar of 0.45 and 0.54 for predicting no change"}}, "known_limit": "Against measurements of liquid metals on crystals with a gap, this method's works of separation did worse than predicting no change. They are those of ideal, clean faces, and can be many times the measured ones, above all on diamond, SiC and nitrides.", "warnings": ["Nothing tests how far the two crystals would react in time, or whether this interface could be grown. Other faces, endings or oxygen contents can give very different values."], "caution": "Some of these results are doubtful; see the notes after them.", "substrate": {"formula": "SrIn2P2", "space_group": "P6_3/mmc", "lattice_lengths_A": [4.108, 4.108, 17.88], "face": "(10-10)", "cells_in_the_ending": 1, "outer_planes_before_relaxing": "In₂, P₂ at 1.2 Å, Sr₂ at 2.4 Å", "on_the_relaxed_bare_face": "each element's outermost atom lies at a depth of 0.0 Å for In, 0.5 Å for P and 1.8 Å for Sr", "hse06_gap_eV": 1.0, "r2scan_rvv10_gap_without_spin_orbit_coupling_eV": 0.78, "spin_orbit_coupling_included": true, "bare_ionisation_energy_eV": 3.14, "bare_electron_affinity_eV": 2.14}, "film": {"formula": "YPt3", "space_group": "Pm-3m", "lattice_lengths_A": [4.088, 4.088, 4.088], "face": "(110)", "cells_in_the_ending": 1, "outer_planes_before_relaxing": "Pt₂, YPt at 1.4 Å, Pt₂ at 2.9 Å", "on_the_relaxed_bare_face": "each element's outermost atom lies at a depth of 0.0 Å for Pt and 1.1 Å for Y", "note": "The lattice lengths are the unstrained crystal's, and the bare levels the strained film's.", "bare_work_function_eV": 4.82}, "fit": "3 cells of YPt₃(110) on 1 of SrIn₂P₂(10-10), with [001] along [1-210], in 73.4 Å² and 118 atoms; the film is strained by +3.1% and +0.5% in the plane and −1.1% along its normal", "values": {"electron_barrier_eV": 0.97, "hole_barrier_eV": 0.04, "work_of_separation_J_per_m2": 2.62, "shortest_distance_across_A": 2.19, "interface_dipole_eV": 1.71}, "standard_errors": {}, "definitions": {"electron_barrier_eV": "The substrate's conduction edge less the Fermi level.", "hole_barrier_eV": "The Fermi level less the substrate's valence edge.", "work_of_separation_J_per_m2": "The energy to part the interface into two relaxed slabs, with the film still strained.", "shortest_distance_across_A": "The shortest distance between an atom of the substrate and one of the film.", "interface_dipole_eV": "How far joining raises the film's levels against the substrate's, from where a common vacuum level puts them."}, "search": ["the learned potential PET-MAD, with D3's dispersion, relaxed 30 placings of 3 pairs of endings, and has a work of separation of 2.70 J/m² for this one", "SrIn₂P₂ ends, before relaxing and in one cell of its face, in In₂, P₂ at 1.2 Å, Sr₂ at 2.4 Å", "YPt₃ ends, before relaxing and in one cell of its face, in Pt₂, YPt at 1.4 Å, Pt₂ at 2.9 Å"], "other_endings": ["in the same DFT with YPt₃ ending in Pt, YPt at 1.4 Å, Pt₂ at 2.9 Å (the cut goes through a plane of Pt₂, and leaves it partly filled, with Pt), which ranks 1.04 J/m² behind: electron barrier 1.06 eV, hole barrier −0.06 eV, dipole +0.99 eV and work of separation 1.62 J/m², with a bare work function of 4.19 eV for YPt₃ and Pt–P nearest across (its joined cell's furthest atom, of In, moved 2.22 Å; less sure, for a field in a slab, a negative barrier, states deep in a bare slab's gap and a rearranged joined cell)", "in the same DFT with YPt₃ ending in YPt, Pt₂ at 1.4 Å, YPt at 2.9 Å, which ranks 1.25 J/m² behind: electron barrier 1.43 eV, hole barrier −0.43 eV, dipole −0.26 eV and work of separation 1.37 J/m², with a bare work function of 3.31 eV for YPt₃ and Y–P nearest across (its joined cell's furthest atom, of Sr, moved 1.23 Å; less sure, for charge in r²SCAN's own bands, a negative barrier, states deep in a bare slab's gap and a rearranged joined cell)"], "bonding": "shortest distance across 2.19 Å (Pt–P, the film's atom first); contacts within 1.17 times their covalent radii and 0.7 Å of both atoms' shortest: Pt–P 5.4 per nm² at 2.19–2.32 Å, Pt–In 8.2 per nm² at 2.67–2.89 Å, Pt–Sr 5.4 per nm² at 2.93–3.46 Å", "structure": {"cell_A": [[4.108, 0.0, 0.0], [0.0, 17.88, 0.0], [0.0, 0.0, 50.4]], "symbols": "In In P P Sr Sr In In P P In In P P Sr Sr In In P P In In P P Sr Sr In In P P In In P P Sr Sr In In P P In In P P Sr Sr In In P P In In P P Sr Sr In In P P In In P P Sr Sr P P In In Y Pt Pt Pt Y Pt Pt Pt Y Pt Pt Pt Y Pt Pt Pt Y Pt Pt Pt Y Pt Pt Pt Y Pt Pt Pt Y Pt Pt Pt Y Pt Pt Pt Y Pt Pt Pt Y Pt Pt Pt Y Pt Pt Pt", "substrate_atoms": 70, "positions_from_the_learned_potential_A": [[0.0, 14.8, 7.38], [4.11, 12.04, 7.4], [2.05, 10.72, 8.05], [2.06, 16.11, 8.03], [4.11, 0.21, 9.28], [4.11, 8.73, 9.28], [2.05, 14.82, 10.46], [2.05, 12.02, 10.47], [2.05, 7.0, 10.41], [2.05, 1.94, 10.41], [4.11, 3.09, 11.53], [4.11, 5.86, 11.53], [4.1, 10.88, 11.6], [4.11, 15.95, 11.6], [2.05, 0.07, 12.79], [2.05, 8.86, 12.79], [4.11, 14.8, 13.98], [4.11, 12.02, 13.98], [4.11, 6.99, 13.98], [4.11, 1.95, 13.98], [2.05, 3.08, 15.17], [2.05, 5.86, 15.17], [2.05, 10.89, 15.17], [2.05, 15.93, 15.17], [0.0, 0.0, 16.36], [0.0, 8.94, 16.36], [2.05, 14.8, 17.54], [2.05, 12.02, 17.54], [2.05, 6.99, 17.54], [2.05, 1.95, 17.54], [0.0, 3.08, 18.73], [0.0, 5.86, 18.73], [0.0, 10.89, 18.73], [0.0, 15.93, 18.73], [2.05, 0.0, 19.91], [2.05, 8.94, 19.91], [4.11, 14.8, 21.1], [4.11, 12.02, 21.1], [4.11, 6.99, 21.1], [4.11, 1.95, 21.1], [2.05, 3.08, 22.28], [2.05, 5.86, 22.28], [2.05, 10.89, 22.28], [2.05, 15.93, 22.28], [0.0, 0.0, 23.47], [0.0, 8.94, 23.47], [2.05, 14.8, 24.66], [2.05, 12.02, 24.66], [2.05, 6.99, 24.66], [2.05, 1.95, 24.66], [0.0, 3.08, 25.84], [0.0, 5.86, 25.84], [0.0, 10.89, 25.84], [0.0, 15.93, 25.84], [1.98, 17.79, 27.21], [2.1, 9.0, 27.11], [0.04, 14.55, 27.94], [0.1, 11.8, 28.3], [0.07, 7.09, 28.22], [3.97, 1.87, 28.25], [1.9, 3.22, 29.15], [2.14, 5.97, 29.35], [2.18, 10.83, 29.56], [2.08, 15.46, 29.22], [0.2, 14.18, 31.23], [0.24, 9.06, 31.11], [2.45, 6.38, 31.93], [1.88, 16.91, 30.85], [3.88, 0.56, 30.89], [0.55, 3.27, 31.75], [0.41, 14.99, 43.02], [0.41, 12.0, 42.83], [2.46, 13.52, 41.71], [2.46, 10.49, 41.71], [0.41, 12.01, 40.13], [0.41, 14.99, 40.23], [2.47, 10.5, 38.74], [2.47, 13.51, 38.74], [0.4, 14.98, 37.32], [0.39, 11.96, 37.25], [2.44, 13.37, 35.97], [2.42, 10.5, 35.85], [0.33, 11.88, 34.21], [0.33, 15.03, 34.51], [2.26, 11.73, 31.66], [2.35, 13.66, 33.34], [0.41, 9.03, 43.02], [0.41, 6.04, 42.83], [2.46, 7.56, 41.71], [2.46, 4.53, 41.71], [0.41, 6.05, 40.13], [0.41, 9.03, 40.23], [2.47, 4.54, 38.74], [2.47, 7.55, 38.74], [0.4, 9.03, 37.38], [0.42, 6.04, 37.26], [2.46, 7.53, 35.94], [2.49, 4.63, 35.88], [0.44, 6.15, 34.29], [0.37, 9.11, 34.58], [2.58, 4.41, 33.07], [2.41, 8.16, 33.25], [0.41, 3.07, 43.02], [0.41, 0.08, 42.83], [2.46, 1.6, 41.71], [2.46, 16.45, 41.71], [0.41, 0.09, 40.13], [0.41, 3.07, 40.23], [2.47, 16.46, 38.74], [2.47, 1.59, 38.74], [0.42, 3.07, 37.33], [0.42, 0.09, 37.28], [2.49, 1.57, 35.87], [2.46, 16.51, 35.86], [0.44, 0.09, 34.38], [0.51, 3.09, 34.5], [2.4, 16.39, 33.03], [2.61, 1.65, 33.03]], "relaxed_positions_A": [[0.0, 14.8, 7.38], [4.11, 12.04, 7.4], [2.05, 10.72, 8.05], [2.06, 16.11, 8.03], [4.11, 0.21, 9.28], [4.11, 8.73, 9.28], [2.05, 14.82, 10.46], [2.05, 12.02, 10.47], [2.05, 7.0, 10.41], [2.05, 1.94, 10.41], [4.11, 3.09, 11.53], [4.11, 5.86, 11.53], [4.1, 10.88, 11.6], [4.11, 15.95, 11.6], [2.05, 0.07, 12.79], [2.05, 8.86, 12.79], [4.11, 14.8, 13.98], [4.11, 12.02, 13.98], [4.11, 6.99, 13.98], [4.11, 1.95, 13.98], [2.05, 3.08, 15.17], [2.05, 5.86, 15.17], [2.05, 10.89, 15.17], [2.05, 15.93, 15.17], [0.0, 0.0, 16.36], [0.0, 8.94, 16.36], [2.05, 14.8, 17.54], [2.05, 12.02, 17.54], [2.05, 6.99, 17.54], [2.05, 1.95, 17.54], [0.0, 3.08, 18.73], [0.0, 5.86, 18.73], [0.0, 10.89, 18.73], [0.0, 15.93, 18.73], [2.05, 0.0, 19.91], [2.05, 8.94, 19.91], [4.11, 14.8, 21.1], [4.11, 12.02, 21.1], [4.11, 6.99, 21.1], [4.11, 1.95, 21.1], [2.05, 3.08, 22.28], [2.05, 5.86, 22.28], [2.05, 10.89, 22.28], [2.05, 15.93, 22.28], [0.0, 0.0, 23.47], [0.0, 8.94, 23.47], [2.05, 14.8, 24.66], [2.05, 12.02, 24.66], [2.05, 6.99, 24.66], [2.05, 1.95, 24.66], [0.0, 3.08, 25.84], [0.0, 5.86, 25.84], [0.0, 10.89, 25.84], [0.0, 15.93, 25.84], [2.01, 17.76, 27.27], [2.1, 8.99, 27.1], [0.06, 14.52, 27.89], [0.09, 11.79, 28.28], [0.07, 7.12, 28.25], [4.01, 1.89, 28.29], [1.95, 3.23, 29.14], [2.14, 5.99, 29.32], [2.17, 10.85, 29.57], [2.1, 15.34, 29.23], [0.19, 14.15, 31.21], [0.22, 9.15, 31.1], [2.4, 6.39, 31.91], [1.82, 16.87, 30.79], [3.84, 0.48, 30.95], [0.53, 3.21, 31.77], [0.39, 14.98, 43.0], [0.39, 11.99, 42.81], [2.44, 13.51, 41.7], [2.44, 10.48, 41.7], [0.39, 12.0, 40.12], [0.39, 14.98, 40.22], [2.45, 10.49, 38.73], [2.45, 13.5, 38.73], [0.39, 14.97, 37.32], [0.38, 11.95, 37.22], [2.42, 13.37, 35.94], [2.41, 10.48, 35.83], [0.32, 11.87, 34.25], [0.33, 15.03, 34.53], [2.25, 11.73, 31.68], [2.35, 13.69, 33.35], [0.39, 9.02, 43.0], [0.39, 6.03, 42.81], [2.44, 7.55, 41.7], [2.44, 4.52, 41.7], [0.39, 6.04, 40.12], [0.39, 9.02, 40.22], [2.45, 4.53, 38.73], [2.45, 7.54, 38.73], [0.39, 9.02, 37.37], [0.4, 6.02, 37.23], [2.45, 7.52, 35.91], [2.48, 4.59, 35.85], [0.42, 6.11, 34.32], [0.35, 9.07, 34.55], [2.56, 4.42, 33.02], [2.39, 8.14, 33.23], [0.39, 3.06, 43.0], [0.39, 0.07, 42.81], [2.44, 1.59, 41.7], [2.44, 16.44, 41.7], [0.39, 0.08, 40.12], [0.39, 3.06, 40.22], [2.45, 16.45, 38.73], [2.45, 1.58, 38.73], [0.4, 3.06, 37.34], [0.4, 0.07, 37.26], [2.47, 1.59, 35.86], [2.44, 16.5, 35.84], [0.41, 0.09, 34.4], [0.46, 3.09, 34.52], [2.37, 16.41, 32.99], [2.57, 1.65, 33.04]], "largest_force_eV_per_A": 0.021}, "notes_on_the_results": {"warnings": ["The slab of SrIn₂P₂ carries a field, by which its levels are put 0.20 eV lower at the interface than in its middle. The values are less sure for that.", "Alone, the slab of SrIn₂P₂ has states deep in its gap, as a face that isn't fully reconstructed does. Its bare levels, the dipole and the work may therefore be far from a real surface's, and so may the line-up where the crystals hardly bond.", "The joined cell has rearranged, moving an atom of Sr in SrIn₂P₂ by 3.8 Å and an atom of Pt in YPt₃ by 1.8 Å, and another search could end elsewhere.", "The crystals have begun to react or mix, and the values include that. These atoms have lost at least half of their shortest bonds to their own crystal, and are bonded to the other: 1 P of SrIn₂P₂ (from In to Pt) and 1 Pt of YPt₃ (from Pt to P)."]}, "run_times": ["structure search with the learned potential PET-MAD and D3 (118 atoms): 226 s on 16 vCPUs (AMD EPYC).", "r²SCAN+rVV10 potentials and edges of a bulk crystal in our DFT code (10 atoms): 7 s on 16 vCPUs (Intel Xeon).", "HSE06 band edges of a bulk crystal in our DFT code (10 atoms): 7 s on 16 vCPUs (AMD EPYC).", "r²SCAN+rVV10 relaxation of a slab in our DFT code, 7 runs (48 to 118 atoms): 54 to 440 s each on 16 vCPUs (AMD EPYC, Intel Xeon).", "r²SCAN+rVV10 single point of a slab in our DFT code, 7 runs (48 to 118 atoms): 53 to 298 s each on 16 vCPUs (AMD EPYC, Intel Xeon)."]}